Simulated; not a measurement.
{"material": "amorphous Si₃₄Y₂₈Ta₂₇Al₁₁ oxide", "family": "silicate, aluminate and oxynitride glasses", "design": {"Al": 11, "Mg": 0, "Sr": 0, "La": 0, "Y": 28, "Sc": 0, "Ta": 27, "Ti": 0, "nitrogen": 0}, "nominal_atomic_percent": {"Si": 11.56, "Y": 9.52, "Ta": 9.18, "Al": 3.74, "O": 65.99}, "method": "One small cell of this glass, which a learned potential quenched from the melt. r²SCAN in the DFT code relaxed the atoms without spin, in a cell whose volume the potential had set, and HSE06 was run on the result. A gap lies between a cell's highest filled and lowest empty levels at Γ, so tail and defect states count. The formation energy is from the elements' crystals and O₂ and N₂ molecules, with no correction. The quench is many orders of magnitude faster than any real melt's, and the glass has no hydrogen or pores, so a deposited film may be denser or lighter. This composition may crystallise or unmix when it is really melted.", "check_against_measurements": "None of these values has been checked against measurements.", "atoms_in_the_cell": {"Al": 3, "O": 54, "Si": 10, "Ta": 7, "Y": 8}, "shows_crystalline_order": false, "formation_energy_ev_per_atom": -3.184, "r2scan_gap_ev": 4.163, "hse06_gap_ev": 5.31, "relaxation": {"converged": true, "steps": 10, "energy_change_ev": -0.195, "largest_force_left_ev_per_angstrom": 0.047}, "structure_from_the_learned_potential": {"cubic_cell_side_angstrom": 10.47, "positions_angstrom": {"Al": [[8.931, 7.075, 5.908], [2.566, 10.219, 3.151], [6.184, 7.154, 9.964]], "O": [[7.23, 7.474, 6.374], [6.866, 5.493, 10.451], [5.223, 8.206, 3.822], [5.077, 0.761, 8.322], [3.985, 3.972, 4.175], [1.431, 2.603, 4.338], [0.177, 1.453, 9.175], [1.488, 10.255, 6.681], [10.158, 8.909, 0.146], [9.901, 3.93, 8.738], [0.388, 6.687, 1.405], [0.803, 3.455, 0.511], [9.074, 8.879, 6.466], [4.022, 10.037, 10.305], [4.316, 4.812, 6.933], [7.511, 2.274, 4.719], [4.394, 4.227, 1.461], [1.692, 2.949, 7.246], [9.534, 2.849, 6.353], [6.167, 8.341, 8.461], [3.21, 8.987, 2.145], [6.374, 0.094, 3.355], [6.763, 3.701, 2.402], [7.625, 7.992, 0.21], [5.495, 1.791, 0.371], [9.281, 4.798, 2.522], [4.884, 7.717, 0.871], [0.348, 7.533, 5.561], [6.663, 5.016, 5.005], [5.035, 3.743, 9.25], [3.203, 7.881, 6.915], [8.808, 6.595, 4.201], [7.777, 0.855, 6.944], [2.508, 4.815, 8.887], [4.819, 6.323, 8.943], [3.001, 1.878, 9.604], [5.754, 9.672, 5.92], [8.36, 9.776, 8.852], [9.819, 1.992, 2.47], [8.26, 0.233, 0.659], [2.168, 1.153, 2.168], [1.932, 4.492, 2.632], [3.745, 6.318, 2.873], [9.43, 5.592, 6.776], [9.573, 0.548, 5.042], [2.241, 8.052, 10.358], [1.138, 9.523, 3.867], [7.516, 3.704, 7.621], [3.956, 2.148, 6.073], [3.83, 10.359, 4.41], [0.243, 6.64, 9.299], [1.747, 5.184, 5.534], [7.878, 3.051, 0.217], [6.416, 6.43, 2.486]], "Si": [[3.57, 4.687, 2.771], [8.565, 9.268, 10.431], [8.6, 1.647, 5.727], [4.111, 4.885, 8.596], [9.061, 4.108, 7.325], [5.369, 9.772, 4.27], [0.659, 7.598, 0.078], [5.021, 7.253, 2.522], [3.514, 8.748, 0.611], [4.455, 1.075, 9.785]], "Ta": [[2.545, 3.43, 5.58], [7.553, 5.239, 3.39], [1.397, 2.813, 9.146], [1.045, 2.614, 2.37], [0.28, 9.562, 5.525], [6.055, 3.794, 0.459], [7.301, 9.285, 7.251]], "Y": [[1.505, 6.515, 7.34], [8.493, 1.603, 9.164], [0.474, 6.139, 3.538], [5.918, 3.272, 6.085], [3.674, 0.019, 6.771], [7.648, 1.567, 2.368], [9.484, 4.993, 0.25], [5.114, 6.984, 6.738]]}}, "structure_relaxed_by_dft": {"cubic_cell_side_angstrom": 10.47, "positions_angstrom": {"Al": [[8.948, 7.083, 5.916], [2.539, 10.241, 3.151], [6.158, 7.171, 9.947]], "O": [[7.237, 7.51, 6.35], [6.805, 5.507, 10.435], [5.243, 8.239, 3.793], [5.034, 0.76, 8.34], [3.989, 3.939, 4.201], [1.45, 2.541, 4.336], [0.201, 1.378, 9.116], [1.467, 10.249, 6.657], [10.114, 8.899, 0.157], [9.915, 3.877, 8.728], [0.394, 6.696, 1.401], [0.803, 3.403, 0.51], [9.097, 8.88, 6.503], [4.022, 10.055, 10.373], [4.37, 4.837, 6.939], [7.514, 2.269, 4.722], [4.436, 4.246, 1.493], [1.712, 2.874, 7.238], [9.534, 2.867, 6.331], [6.157, 8.344, 8.428], [3.135, 8.967, 2.166], [6.334, 0.134, 3.336], [6.814, 3.721, 2.41], [7.563, 8.029, 0.207], [5.5, 1.807, 0.361], [9.355, 4.781, 2.552], [4.842, 7.717, 0.896], [0.36, 7.538, 5.567], [6.731, 5.001, 4.994], [5.019, 3.776, 9.281], [3.214, 7.935, 6.902], [8.83, 6.584, 4.211], [7.805, 0.861, 6.947], [2.509, 4.834, 8.819], [4.788, 6.357, 8.936], [2.984, 1.876, 9.623], [5.745, 9.693, 5.904], [8.32, 9.759, 8.842], [9.836, 1.963, 2.527], [8.246, 0.254, 0.636], [2.167, 1.179, 2.144], [1.957, 4.473, 2.647], [3.789, 6.295, 2.952], [9.393, 5.592, 6.807], [9.564, 0.55, 5.028], [2.22, 8.08, 10.342], [1.103, 9.551, 3.847], [7.512, 3.663, 7.624], [3.964, 2.139, 6.077], [3.81, 10.359, 4.401], [0.241, 6.652, 9.301], [1.769, 5.158, 5.54], [7.89, 3.073, 0.211], [6.446, 6.451, 2.495]], "Si": [[3.591, 4.668, 2.803], [8.532, 9.277, 10.424], [8.613, 1.654, 5.721], [4.109, 4.903, 8.589], [9.048, 4.098, 7.326], [5.358, 9.802, 4.264], [0.643, 7.612, 0.078], [5.031, 7.248, 2.536], [3.48, 8.756, 0.639], [4.445, 1.08, 9.806]], "Ta": [[2.536, 3.392, 5.566], [7.581, 5.247, 3.387], [1.374, 2.763, 9.113], [1.031, 2.611, 2.358], [0.272, 9.572, 5.502], [6.073, 3.799, 0.457], [7.307, 9.294, 7.226]], "Y": [[1.538, 6.517, 7.325], [8.498, 1.598, 9.147], [0.477, 6.121, 3.548], [5.898, 3.268, 6.063], [3.665, 10.463, 6.78], [7.651, 1.57, 2.378], [9.58, 4.964, 0.264], [5.102, 6.995, 6.744]]}}, "run_times": ["a learned potential's quench at 7 K/ps in LAMMPS, 4 melts to a run, 4 runs (400 to 402 atoms): 4,019 to 4,699 s each on 4 vCPUs (AMD EPYC).", "a learned potential's quench of 6 small cells in LAMMPS (79 atoms): 292 s on 4 vCPUs (AMD EPYC).", "r²SCAN relaxation, 6 runs (79 to 82 atoms): 49 to 76 s each on 16 vCPUs (AMD EPYC, Intel Xeon).", "r²SCAN single point, 6 runs (79 to 82 atoms): 7 to 12 s each on 16 vCPUs (AMD EPYC).", "HSE06 single point, 6 runs (79 to 82 atoms): 16 to 39 s each on 16 vCPUs (AMD EPYC, Intel Xeon)."]}